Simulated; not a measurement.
{"formula": "Sr5CrN5", "space_group": "C2/m", "property": "orbital make-up of the electronic states", "method": {"name": "r²SCAN, with Löwdin's projections of the states", "program": "our DFT code", "known_error": "In our tests on 61 crystals, our DFT code and VASP agreed within 0.05 eV on a centre and 1 point on a share nine times in ten, but another choice of orbitals often changes a share by 10 to 60% of itself, and typically moves a centre by 0.1 eV, or by 0.3 for an early metal's d and 0.7 for a metal's p."}, "notes": ["Our DFT code projects the states on free atoms' orbitals, made orthogonal by Löwdin's method, and our own script averages over energy, so counts and shares are approximate.", "A shell's centre is the mean energy of the middle 80% of its filled states, over all its element's atoms, and its marks are the means around their 10% and 90% points. Its count includes its share of the bonds, so a formally empty shell has one too.", "What a shell has below the lowest energy that is counted, as in the 2s bands of N, O and F, is left out, so its count can be short.", "Energies are from the valence-band top, and states are counted down to −12 eV. A shell may have gaps between its marks, so its centre is a mean and needn't be a level. Weight in a distant band can pull a mark far out, and the centre too.", "The shares of the highest filled and the lowest empty state are means over any states that are degenerate with them. Those within 0.3 eV can differ, since a flatter band nearby can outweigh that state.", "The rest of the states lies in shells that aren't named, such as most elements' outer s, or in no orbital, as between the atoms. Most metals' empty p shells aren't projected on, so their neighbours' counts and shares take in part of that weight.", "The empty d shell of Sr is projected on for the shares, and not for the counts.", "The d shell of Sr is wide enough to take in part of the neighbours' states, so its weight in the filled states can be too high."], "caution": "The crystal's structure or ground state is in some doubt; see the notes after the results.", "structure": {"cell": {"a": 10.031, "b": 11.181, "c": 8.948, "beta": 110.74}, "sites": [["Sr", "4i", 0.0748, 0, 0.1969], ["Sr", "4i", 0.337, 0, 0.0097], ["Sr", "4i", 0.3901, 0, 0.6137], ["Sr", "8j", 0.1728, 0.2687, 0.7586], ["Cr", "4g", 0, 0.243, 0], ["N", "4i", 0.3423, 0, 0.3147], ["N", "8j", 0.0663, 0.3333, 0.1691], ["N", "8j", 0.1326, 0.1495, 0.9855]], "relaxed_in": "r²SCAN", "starting_structure": "a guess, made by putting other elements into another crystal's structure, and relaxing or resizing it with learned potentials"}, "values": {"filled_shells": {"Cr 3d": {"electrons_per_atom": 4.2, "centre_eV": -4.26, "lower_mark_eV": -4.6, "upper_mark_eV": -3.7}, "N 2p": {"electrons_per_atom": 4.5, "centre_eV": -2.58, "lower_mark_eV": -4.3, "upper_mark_eV": -1.0}}, "shares_within_0.3_eV_of_the_valence_band_top_percent": {"Sr 4d": 43, "N 2p": 18, "Cr 3d": 3, "the rest": 37}, "shares_within_0.3_eV_of_the_conduction_band_bottom_percent": {"Sr 4d": 47, "Cr 3d": 15, "N 2p": 9, "the rest": 29}, "shares_of_the_highest_filled_state_percent": {"Sr 4d": 37, "N 2p": 24, "Cr 3d": 3, "the rest": 36}, "shares_of_the_lowest_empty_state_percent": {"Sr 4d": 47, "Cr 3d": 19, "N 2p": 3, "the rest": 30}}, "ground_state": {"method": "r²SCAN", "program": "our DFT code", "energy_above_hull_meV_per_atom": 2, "magnetic_order": "none"}, "notes_on_the_results": {"notes": ["The remaining notes are on the crystal's structure and ground state.", "In r²SCAN, a gap as narrow as this crystal's is often half the real one, or less."]}, "run_times": {"this_property": ["Our DFT code, r²SCAN single point with density of states, 2 runs (22 atoms, 4×4×4 k-mesh, 448-point k-mesh for the density of states): 65 to 69 s each on 16 vCPUs (AMD EPYC).", "Of these, the runs added for the analysis of the shells (methods run: r²SCAN) used 18 vCPU-minutes.", "Of these, the runs added for the analysis of the band edges (methods run: r²SCAN) used 17 vCPU-minutes.", "A calculation may also rest on runs that weren't added for it."]}}